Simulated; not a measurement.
{"series": "Adsorption of the hydrides of group 16 on hydroxylated α-Al₂O₃(0001), with 15.3 bridging OH per nm²", "what_changes": "the element", "about": "These values are gathered from the members' own records, and the series may have further members that aren't given here. A pair of members is compared in the methods that have both. The methods disagree on it if two put it in opposite orders, each by more than any stated margin, and it's otherwise too close to tell if one is within that margin. Signs are counted likewise. A percentage is null where the mean size is within the margin. Agreement between methods doesn't show that they're right.", "quantities": [{"quantity": "adsorption energy, in eV", "methods_and_checks": ["Plane-wave PAW DFT, with one adsorbate in a periodic slab's cell. A learned potential proposed the poses, r²SCAN+rVV10 relaxed the best, and the other functionals took its lowest structure, which they relaxed again on metals and left as it was elsewhere, so another form may be lower in them. Each value is for the lowest structure found in which the adsorbate stays whole, counted from the clean slab and the free adsorbate, and is negative for binding. A member that reacted in every start, or in effect in its lowest structure, is missing. Reactions weren't searched for and no barrier was calculated, so a member with no remark on a lower product may be only metastable too. Members can also differ in their cell, as each one's coverage shows, and unlike surfaces in their slab's thickness and in how fully they're ended."], "members": [{"member": "H2O", "note": "0.7 per nm²; hydrogen-bonded; its class is unchecked against measurements", "r²SCAN+rVV10": -0.7, "rev-vdW-DF2": -0.66, "RPBE-D3": -0.6, "HSE06-D3": -0.68, "ωB97M-V": -0.62}, {"member": "H2S", "note": "0.7 per nm²; hydrogen-bonded; its class is unchecked against measurements", "r²SCAN+rVV10": -0.44, "rev-vdW-DF2": -0.4, "RPBE-D3": -0.47, "HSE06-D3": -0.47, "ωB97M-V": -0.38}, {"member": "H2Se", "note": "0.7 per nm²; hydrogen-bonded; its class is unchecked against measurements", "r²SCAN+rVV10": -0.44, "rev-vdW-DF2": -0.41, "RPBE-D3": -0.47, "HSE06-D3": -0.5, "ωB97M-V": -0.35}], "agreement": {"margin": 0.05, "all methods": {"on_each_member's_sign": {"agree": 3, "disagree": 0}, "on_each_pair's_order": {"agree": 2, "disagree": 0, "too_close_to_tell": 1}}, "rev-vdW-DF2 against r²SCAN+rVV10": {"on_each_member's_sign": {"agree": 3, "disagree": 0}, "on_each_pair's_order": {"agree": 2, "disagree": 0, "too_close_to_tell": 1}, "mean_difference": 0.0367, "mean_absolute_difference_as_percent_of_the_mean_size": 7.0, "mean_absolute_difference_in_changes_between_members_as_percent_of_their_mean_size": 3.8}, "RPBE-D3 against r²SCAN+rVV10": {"on_each_member's_sign": {"agree": 3, "disagree": 0}, "on_each_pair's_order": {"agree": 2, "disagree": 0, "too_close_to_tell": 1}, "mean_difference": 0.0133, "mean_absolute_difference_as_percent_of_the_mean_size": 10.1, "mean_absolute_difference_in_changes_between_members_as_percent_of_their_mean_size": 50.0}, "HSE06-D3 against r²SCAN+rVV10": {"on_each_member's_sign": {"agree": 3, "disagree": 0}, "on_each_pair's_order": {"agree": 2, "disagree": 0, "too_close_to_tell": 1}, "mean_difference": -0.0233, "mean_absolute_difference_as_percent_of_the_mean_size": 7.0, "mean_absolute_difference_in_changes_between_members_as_percent_of_their_mean_size": 30.8}, "ωB97M-V against r²SCAN+rVV10": {"on_each_member's_sign": {"agree": 3, "disagree": 0}, "on_each_pair's_order": {"agree": 2, "disagree": 0, "too_close_to_tell": 1}, "mean_difference": 0.0767, "mean_absolute_difference_as_percent_of_the_mean_size": 14.6, "mean_absolute_difference_in_changes_between_members_as_percent_of_their_mean_size": 11.5}}}]}